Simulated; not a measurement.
{"formula": "Ba2YHO3", "space_group": "P4/nmm", "property": "band gap", "method": {"name": "HSE06, without phonons or spin–orbit coupling, but for the values that name the coupling", "program": "dft", "known_error": "In our tests on crystals other than halides to which it gave 4 to 6 eV, HSE06 missed 14 measured band gaps by 0.4 eV on average, nearly always too narrow, and 28 edges of absorption by as much, either way."}, "notes": ["HSE06's band edges were sought on its k-mesh, at points where the ground state's bands lie at or near their edges, and where its own levels pointed to a narrower gap. So a place that symmetry doesn't fix is usually taken from those bands, and is only rough.", "Coordinates of k are in the reciprocal axes of the conventional cell."], "structure": {"origin_choice": 2, "cell": {"a": 4.371, "c": 13.874}, "sites": [["Ba", "2c", 0.25, 0.25, 0.1004], ["Ba", "2c", 0.25, 0.25, 0.375], ["Y", "2c", 0.25, 0.25, 0.7638], ["O", "2c", 0.25, 0.25, 0.9204], ["O", "4f", 0.75, 0.25, 0.2599], ["H", "2c", 0.25, 0.25, 0.5781]], "relaxed_in": "r²SCAN", "starting_structure": "a guess, made by putting other elements into another crystal's structure, and relaxing or resizing it with learned potentials"}, "values": {"band_gap_eV": 4.58, "gap_type": "indirect", "valence_top_at": "near k = (0.11, 0.1, 0)", "conduction_bottom_at": "Γ", "least_direct_gap_eV": 4.63, "least_direct_gap_at": "Γ", "band_gap_with_spin_orbit_eV": 4.58}, "ground_state": {"method": "r²SCAN", "program": "dft", "energy_above_hull_meV_per_atom": 0, "band_gap_eV": 3.74, "magnetic_order": "none"}, "notes_on_the_results": {"notes": ["At their nearest, the two edges' k-points lie 0.22 Å⁻¹ apart.", "Spin–orbit coupling doesn't change the gap in r²SCAN on this structure, and so is taken not to change HSE06's."]}, "run_times": {"this_property": ["HSE06 single point with band energies (14 atoms, 18 k-points, bands at 6 k-points): 18 s on 16 vCPUs (Intel Xeon).", "r²SCAN+SOC single point with band energies (14 atoms, 32 k-points, with a search for the band edges over many further k-points): 7 s on 16 vCPUs (AMD EPYC).", "Together these used 6.7 vCPU-minutes.", "Of these, the runs added for a study of the band edges with spin–orbit coupling (methods run: r²SCAN+SOC) used 1.9 vCPU-minutes.", "A calculation may also rest on runs that weren't added for it."]}}